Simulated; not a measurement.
{"what": "One Ar atom of 25 eV hits α-cristobalite SiO₂(101) with 4.9 single silanols per nm², along the normal, as an ion from a plasma would", "aimed_at": "point 1 of an evenly scattered sequence", "series": "Other records change one of the energy, the projectile, the angle, the aim and the surface.", "method": "Born–Oppenheimer dynamics on r²SCAN forces from plane-wave PAW DFT in VASP, at a cutoff of 400 eV, with the PAW files O_GW_new, Si_GW, H_GW and Ar_GW, the Γ point, Gaussian smearing of 0.08 eV and no dipole correction. Our script moved the atoms by velocity Verlet, with a varying time step. The slab was relaxed in r²SCAN, to forces of 0.03 eV/Å, and starts at rest, with no thermal or zero-point motion. The Ar arrives as a neutral atom with 25 eV far from the surface, and stands for an ion that has been neutralised on its way in. The atoms at the slab's back are on weak springs, with friction and a mass of at least 16 daltons, so that they take up the shock as a deep solid would. Atoms over 5.1 Å to the side of the first contact have a weaker friction, which takes up what would have spread sideways, unless the projectile has touched them or they're off their sites. Spin-polarised states are tried as atoms come loose. They're also tried every 70 steps while a bond is broken. If a trial's state is lower, and the atom or group that gains the moment is loose, that gets the difference back as motion, having been pulled back by too high a state. Otherwise the difference is lost. Whatever comes clear of the slab is taken out of the cell, and its energy is corrected for the rest of its way by calculating it and the slab apart. The run ends 60 fs after the last atom had 1 eV or was on its way out, or at a limit of time or steps. It goes on for up to 510 fs after the hardest collision while a halogen, or a projectile heavier than He, is driven in and most of the energy is potential, since it may then rebound. If a bond has changed, an atom other than H is over 2 Å from its place, or the slab has gained or lost an atom, it's then relaxed with its back held, which is a sudden quench.", "surface": "The slab was cut from the bulk crystal, with two sheets of tetrahedra. Its lowest layers are held at the bulk's places, and their cut bonds are capped with H. Its top was annealed with the learned potential PET-MAD-S 1.6, and r²SCAN+rVV10 then chose among several forms. The cell is Si₃₂O₆₄H₁₆, over 163 Å², and 8.3 Å thick. Here only 40 atoms count as its back, and the rest are free.", "known_errors": "This is one trajectory, and no yield or mean. The first collision changes smoothly with the aim and the energy, but what leaves and what damage stays can change wholly with a shift of a few tenths of an Å, as a real surface's vibrations would bring. The surface is undamaged, where one under a plasma is soon disordered. The electrons stay in their ground state, so an ion's neutralisation energy and any heating of the electrons are left out. Along the part of its path that lies no more than 1 Å outside the slab, Lindhard and Scharff's formula puts the projectile's loss to them at 1.3 eV (5% of its energy), which is only a rough guide for so slow an atom, and ignores the slab's gap, which should lessen it. The usual cells' sizes and frictions were tested with the learned potential NEP89 and a ZBL repulsion, on 780 impacts of Ar at 25 to 75 eV on 13 surfaces, against cells of about 800 to 1,500 atoms, which for the amorphous ones were wider but no deeper. The projectile's fate was the same in 97%, and the energy that it kept differed by a mean 0.4% of the impact's. Where either cell lost an atom off its top, both lost as many in about 70%. The counts of broken bonds differed by 28% of their mean. This sort of impact hasn't been checked against measurements.", "doubts": ["Some of these results are doubtful; see the notes after them."], "depths": "Depths count down from the host's top, which is the highest atom of its own elements in the slab at rest, outside any loose molecule, and are negative above that. Bonds are judged by distance.", "first_atoms_near_the_line_of_flight_in_r²SCAN": [{"atom": "H", "depth_Å": -0.08, "off_the_line_by_Å": 0.6, "bonded_to": "1 O", "its_shortest_bond_Å": 0.98, "Bader_charge_e": 0.71}, {"atom": "O", "depth_Å": 0.29, "off_the_line_by_Å": 1.31, "bonded_to": "1 Si and 1 H", "its_shortest_bond_Å": 0.98, "Bader_charge_e": -1.51}, {"atom": "Si", "depth_Å": 1.76, "off_the_line_by_Å": 1.36, "bonded_to": "4 O", "its_shortest_bond_Å": 1.61, "Bader_charge_e": 3.22}, {"atom": "O", "depth_Å": 1.84, "off_the_line_by_Å": 1.55, "bonded_to": "2 Si", "its_shortest_bond_Å": 1.62, "Bader_charge_e": -1.62}], "outcome_in_r²SCAN": "The Ar is still trapped at the end, and once relaxed lies 3.3 Å beneath the host's top, 2.59 Å from the nearest O. Nothing leaves within 236 fs. Once relaxed, atoms of the slab that have moved by over 1 Å: 3 H (the deepest began 0.1 Å above the host's top). The furthest move is 2.09 Å. Bonds between its remaining atoms that are broken: none. New ones: none.", "the_trajectory_in_r²SCAN": {"fs": 236, "steps": 293, "the_projectile's_greatest_depth_Å": 4.13, "its_closest_approaches_Å": {"H": 1.51, "O": 1.89, "Si": 2.34}, "greatest_kinetic_energy_of_one_of_the_slab's_atoms_eV": {"Si": {"in_the_trajectory": 1.32, "from_a_head-on_collision_of_two_free_atoms": 24.24}, "O": {"in_the_trajectory": 5.22, "from_a_head-on_collision_of_two_free_atoms": 20.42}, "H": {"in_the_trajectory": 1.83, "from_a_head-on_collision_of_two_free_atoms": 2.4}}, "where_the_energy_is_at_the_end_eV": {"the_motion_of_all_that_left": 0.0, "the_motion_of_all_that_stayed": 7.44, "potential_energy": 9.06, "taken_up_by_friction": 9.24, "lost_by_the_total's_error": -0.74}, "some_steps": {"columns": ["fs", "the projectile's depth, Å", "its kinetic energy, eV", "its nearest atom, Å", "the slab's kinetic energy, eV", "the potential energy, eV"], "rows": [[1.2, -2.99, 25.02, "H 2.98", 0.0, -0.02], [7.1, -2.34, 24.94, "H 2.34", 0.0, 0.05], [13.0, -1.7, 24.02, "H 1.76", 0.03, 0.93], [19.0, -1.08, 19.97, "H 1.53", 1.09, 3.93], [22.0, -0.79, 17.27, "H 1.71", 2.48, 5.24], [26.0, -0.45, 14.76, "O 1.94", 4.66, 5.57], [33.9, 0.16, 12.51, "O 2.23", 7.93, 4.57], [42.4, 0.73, 9.48, "O 1.98", 8.1, 7.46], [63.4, 1.8, 5.91, "O 2.17", 6.44, 12.69], [94.3, 2.92, 2.37, "O 2.43", 9.09, 13.26], [137.4, 4.07, 0.5, "O 2.27", 9.82, 12.88], [218.0, 3.93, 0.06, "O 2.62", 7.26, 9.99]]}}, "the_hardest_collision": {"about": "The step with the greatest force on the projectile, before anything had left. Its potential energy counts from the slab at rest and the projectile far away, and is a single point in each method on r²SCAN's structures.", "fs": 22.0, "depth_Å": -0.79, "nearest_atom": "H", "distance_Å": 1.71, "r²SCAN_force_eV_per_Å": 13.5, "the_projectile's_kinetic_energy_eV": 17.27, "potential_energy_eV": {"r²SCAN": 5.25, "r²SCAN+rVV10": 5.12, "PBEsol": 4.88, "RPBE": 5.71}, "the_methods'_spread": "0.83 eV, which is 3% of the impact's energy"}, "afterwards": {"about": "The slab was relaxed in r²SCAN to forces of 0.07 eV/Å, which can leave a few tenths of an eV of strain. The lasting energy is that of this slab over the untouched slab's and the free projectile's. The other methods' are single points on r²SCAN's structures.", "lasting_energy_eV (negative is downhill)": {"r²SCAN": 2.17, "r²SCAN+rVV10": 2.02, "PBEsol": 2.21, "RPBE": 2.98}, "methods_on_its_sign": "they agree", "starting_places_with_no_like_atom_within_1_Å": "3 H", "the_projectile's_place": "1.18 -0.46 -3.33", "the_furthest_moves_of_over_1_Å": ["H from -0.26 0.54 0.08 to -2.15 -0.24 0.52", "H from 2.48 -0.13 0.12 to 3.29 0.98 0.71", "H from 3.46 -2.63 0.08 to 2.13 -2.06 0.25"]}, "starting_structure": {"about": "36 atoms at and beneath the first contact, relaxed in r²SCAN. All places are in Cartesian Å, with x and y from the aim, and z from the host's top. The line of flight crosses x = y = 0 at z = 2.17.", "cell": [[12.857, 0.0, 0.0], [-2.052, 12.692, 0.0], [0.0, 0.0, 22.3]], "r²SCAN_gap_on_these_k-points_eV": 6.69, "atoms": ["H 2.48 -0.13 0.12", "H -1.25 3.05 0.12", "H -0.26 0.54 0.08", "H 3.46 -2.63 0.08", "H -3.99 3.71 0.08", "O 2.14 0.78 0.00", "O -1.58 3.95 0.00", "O -1.17 0.60 -0.29", "O 2.56 -2.57 -0.28", "O -5.42 -0.64 -1.32", "O -1.70 -3.81 -1.32", "O 3.71 2.53 -1.32", "Si 2.45 1.51 -1.42", "Si -1.27 4.69 -1.42", "Si 2.37 -3.25 -1.76", "Si -1.36 -0.08 -1.76", "O 1.12 2.37 -1.77", "O 4.85 -0.80 -1.77", "O -0.52 -1.46 -1.84", "O -4.25 1.71 -1.84", "O 0.82 -3.63 -2.03", "O -2.90 -0.46 -2.03", "Si -0.65 -3.02 -2.26", "Si -4.38 0.16 -2.26", "O 2.68 0.41 -2.59", "O -1.05 3.58 -2.59", "Si -0.03 2.36 -2.91", "O 2.89 -2.22 -2.91", "Si 3.69 -0.81 -2.90", "O -0.84 0.95 -2.91", "O -1.13 -3.21 -3.80", "O 0.65 2.59 -4.35", "O 0.39 -1.72 -5.30", "Si -0.92 -2.67 -5.32", "Si 0.61 1.97 -5.84", "O 1.49 0.62 -5.89"]}, "notes_on_the_results": {"doubts": ["The total energy rose by up to 0.74 eV (3% of the impact's energy)."]}, "run_times": ["r²SCAN relaxation in VASP (112 atoms): 920 s on 32 vCPUs (AMD EPYC).", "single points of a free atom or molecule in VASP, in several spin states (r²SCAN) (1 atoms): 32 s on 16 vCPUs (AMD EPYC).", "a leg of a r²SCAN trajectory in VASP (113 atoms): 6,783 s on 32 vCPUs (AMD EPYC).", "r²SCAN relaxation in VASP, after an impact, 2 runs (113 atoms): 485 to 3,217 s each on 32 vCPUs (AMD EPYC, Intel Xeon).", "single points in VASP (r²SCAN, r²SCAN+rVV10, PBEsol, RPBE), 3 runs (112 to 113 atoms): 190 to 248 s each on 32 vCPUs (AMD EPYC).", "single points of a free atom or molecule in VASP, in several spin states (r²SCAN, r²SCAN+rVV10, PBEsol, RPBE) (1 atoms): 54 s on 16 vCPUs (AMD EPYC).", "r²SCAN single point in VASP, with Bader's charges by critic2 (112 atoms): 141 s on 32 vCPUs (AMD EPYC)."]}